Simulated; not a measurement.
{"property": "binding of a point defect to a dislocation", "host": "W", "host_structure": "bcc", "dislocation": "1/2⟨111⟩ 71° mixed dislocation", "burgers_vector": "1/2⟨111⟩, 2.73 Å long", "line": "⟨111⟩", "glide_plane": "{110}", "defect": "W vacancy", "series": ["Substitutes for W, and its vacancy, at the 1/2⟨111⟩ 71° mixed dislocation in W, by defect", "W vacancy at the dislocations of W, by dislocation", "A vacancy at the 1/2⟨111⟩ 71° mixed dislocation in bcc elements, by host"], "definition": "The defect's energy in the perfect crystal less that at its best place found at the core, each over the same cell without it, so that a positive value means attraction. The defect is defined by the atoms added and removed, and may take any shape.", "cell": "A periodic cell of 609 atoms, 8.2 Å long along the line, has two straight dislocations of opposite sign. Each lies 22 Å from the nearest other, and the cell was strained to cancel its mean normal stresses across the line, which leaves shear stresses of up to 0.9 GPa. One dislocation takes the defect.", "method": "Plane-wave PAW DFT in our DFT code, at 0 K, with no vibrations or spin–orbit coupling. Every run has a cutoff of 330 eV (the middle of its fade, and below the program's default for many elements), with our DFT code's larger frozen core for W, and Gaussian smearing of 0.25 eV. PBEsol relaxed the structures, at its own lattice. The values in r²SCAN and RPBE are single points on those, scaled to each one's own volume. Each supercell's energy follows our DFT code's search for lower electronic states, magnetic ones included. The reference is a perfect supercell of 216 atoms with the same length along the line. Forces are under 0.02 eV/Å, with the atoms over 11 Å across the line from the defect held, on a 1×1×2 k-mesh that is shifted by a quarter step. Half-shifted meshes of 2×2×8 and 3×3×8 in the two cells, run from the same moments with no new search, change PBEsol's binding by +0.00 eV, which is added to each method's value. They also decide between places within 0.08 eV.", "search": "At the core the learned potential PET-MAD made 31 relaxations, from unlike sites and from random leaps. DFT relaxed 3 structures: the lowest of those and some sites picked for their strain or bonding. The perfect crystal was searched likewise, with 1 in DFT.", "known_errors": "This kind of calculation narrowly missed its check against measurements. r²SCAN gave 9 of 13 bindings within a factor of 1.5 (median error 18%), while H in Al, N in Fe, O in Ta and Ag in Al were 36 to 70% too weak. Differences between like cases had 13 of 16 signs right, but a median error of 53%, where 50% was allowed. That covers only the hosts Al, Fe, Ni, Cu, Ag, Ta and W. In a test with embedded-atom potentials, this cell bound a vacancy 9% more strongly in W and 9% more strongly in Fe than a cell over twice as wide. In 5 DFT repeats, a line at least half as long again changed the binding by 0.015 eV (3%) on average. In 11 random cases, a search twice as wide and from another seed changed none by over 0.03 eV (3%). On nine bindings in Al, Cu, Mo and W, eight of them in smaller cells, r²SCAN in VASP differed by 0.012 eV (2%) on average, and by at most 0.035 eV (9%). On 27 in Al, Nb and Ta it differed by 0.029 eV (4%) on average, and most for Fe, whose moments differed too: by 0.12 eV (14%) in Ta, and by 0.23 eV in Nb, where our DFT code found no binding. In 58 tests of r²SCAN, PBEsol and RPBE on small cells, these settings gave forces within 0.5% of those at 600 eV with the default cores.", "binding_energy_eV": {"PBEsol": 2.12, "r²SCAN": 2.15, "RPBE": 1.93}, "agreement": "All find attraction. They span 0.22 eV, or 11% of their mean size.", "by_place": {"about": "PBEsol's binding at each unlike place that it relaxed, on the relaxations' mesh, plus the finer meshes' change of the best place's binding. So the other rows can be 0.1 eV off.", "columns": ["x from the core's middle (Å)", "y", "the clean site's volume (% over the crystal's)", "nearest atoms", "binding (eV)"], "rows": [[-1.1, -0.5, -3.1, "10 W at 2.05–3.05 Å from the defect's middle", 2.12], [1.2, -0.5, -2.9, "10 W at 2.04–3.05 Å from the defect's middle", 2.1], [-16.2, 0.2, -0.1, "14 W at 2.68–3.13 Å from the defect's middle", 0.06, "between the dislocations"]]}, "structures_in_PBEsol": {"about": "Of the main states. Atoms are given in Å from the middle of the defect, with z along the line, and at the core y normal to {110}. The crystal's nearest neighbours are 2.73 Å apart.", "clean_core": {"atoms_unlike_the_crystal's_by_common_neighbour_analysis_in_2.73_ang_of_line": {"other": 4}}, "at_the_core": {"ang_from_the_core's_middle": 1.2, "side": "the extra half-plane's (compressed)", "clean_site's_Voronoi_volume_percent_over_the_crystal's": -3.1, "nearest_atoms": "10 W at 2.05–3.05 Å from the defect's middle", "ang_off_its_site": 0.0, "host_atoms_that_moved_over_0.3_bonds": 0, "moment_added_to_the_cell_muB": 0.0, "atoms": ["W 1.91 0.12 0.74", "W -2.14 0.18 -0.77", "W -0.28 2.30 1.25", "W 1.13 -2.21 -0.93", "W -1.28 -2.16 0.94", "W -0.05 0.00 2.69", "W -0.02 -0.02 -2.69", "W -0.28 2.30 -1.42", "W 2.28 0.02 -1.88", "W -2.38 0.14 1.90", "W 1.14 -2.25 1.79", "W -1.30 -2.20 -1.77", "W 2.79 2.39 -0.31", "W -3.13 2.46 0.24"]}, "in_the_perfect_crystal": {"nearest_atoms": "14 W at 2.69–3.13 Å from the defect's middle", "ang_off_its_site": 0.0, "host_atoms_that_moved_over_0.3_bonds": 0, "moment_added_to_the_cell_muB": 0.0, "atoms": ["W -1.27 -2.20 0.90", "W 1.27 2.20 -0.90", "W 1.27 -2.20 -0.90", "W -1.27 2.20 0.90", "W -2.55 0.00 -0.90", "W 2.54 0.00 0.90", "W 0.00 0.00 -2.73", "W 0.00 0.00 2.73", "W 1.27 -2.21 1.81", "W -1.28 2.21 -1.81", "W -1.28 -2.21 -1.81", "W 1.28 2.21 1.81", "W 2.55 0.00 -1.81", "W -2.55 0.00 1.81"]}}, "run_times": ["PBEsol relaxation of the host alone in the dipole's cell, with a search for lower electronic states, in our DFT code (609 atoms): 134 s on one H200.", "a search of a defect's sites and shapes, with the learned potential PET-MAD, 2 runs (216 to 609 atoms): 82 to 137 s each on 16 vCPUs (AMD EPYC).", "PBEsol relaxation of the defect in the dipole's cell, with a search for lower electronic states, in our DFT code, 3 runs (608 atoms): 117 to 131 s each on one H100.", "PBEsol single point of the host alone in the dipole's cell, on a finer mesh, in our DFT code (609 atoms): 82 s on one H100.", "PBEsol single point of the defect in the dipole's cell, on a finer mesh, in our DFT code, 2 runs (608 atoms): 84 to 85 s each on one H100.", "r²SCAN single point of the defect in the dipole's cell, with a search for lower electronic states, in our DFT code (608 atoms): 185 s on one H100.", "r²SCAN single point of the host alone in the dipole's cell, with a search for lower electronic states, in our DFT code (609 atoms): 190 s on one H200.", "RPBE single point of the defect in the dipole's cell, with a search for lower electronic states, in our DFT code (608 atoms): 104 s on one H100.", "RPBE single point of the host alone in the dipole's cell, with a search for lower electronic states, in our DFT code (609 atoms): 99 s on one H100.", "PBEsol relaxation of the host alone in the perfect supercell, with a search for lower electronic states, in our DFT code (216 atoms): 1,036 s on 8 vCPUs (AMD EPYC).", "PBEsol relaxation of the defect in the perfect supercell, with a search for lower electronic states, in our DFT code (215 atoms): 1,166 s on 8 vCPUs (AMD EPYC).", "PBEsol single point of the host alone in the perfect supercell, on a finer mesh, in our DFT code (216 atoms): 25 s on one H200.", "PBEsol single point of the defect in the perfect supercell, on a finer mesh, in our DFT code (215 atoms): 24 s on one H100.", "r²SCAN single point of the defect in the perfect supercell, with a search for lower electronic states, in our DFT code (215 atoms): 2,031 s on 8 vCPUs (AMD EPYC).", "r²SCAN single point of the host alone in the perfect supercell, with a search for lower electronic states, in our DFT code (216 atoms): 1,299 s on 8 vCPUs (AMD EPYC).", "RPBE single point of the defect in the perfect supercell, with a search for lower electronic states, in our DFT code (215 atoms): 1,305 s on 8 vCPUs (AMD EPYC).", "RPBE single point of the host alone in the perfect supercell, with a search for lower electronic states, in our DFT code (216 atoms): 767 s on 8 vCPUs (AMD EPYC)."]}